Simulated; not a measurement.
{"property": "ideal tensile strength", "host": "Cu2O", "host_structure": "cuprite", "load": "tension along [1 0 0]", "series": ["Ideal strengths of cuprite Cu2O", "The ideal strength of cuprite crystals in tension along [1 0 0]"], "definition": "The crystal is stretched along [1 0 0], which is z, with its atoms and the other five stresses relaxed. The x axis is along [0 1 0]. The ideal strength is the first peak of the true stress against the engineering strain, along a path that keeps the cell's periodicity and the symmetry that the load leaves. It is an upper bound for a crystal with no defects, and real ones usually fail far below it.", "method": "r²SCAN, PBEsol and RPBE each relaxed the crystal and followed its own path, in VASP 6.6.1 (a patched build), in a cell of 6 atoms with 256 k-points and Gaussian smearing of 0.07 eV. All values are from plane waves to 600 eV and the PAW datasets Cu_GW and O_GW_new. Stresses were corrected for the basis's Pulay stress. An optimiser of ours relaxed whatever the load's symmetry leaves free, until what was left should change the stress by about 1% or 0.02 GPa, though a point, even the peak, can be some 6% high where the crystal is about to give way. A fall of under 2% or 0.03 GPa isn't counted as a peak. The peak is the highest calculated point, so its strain can be off by half a step, and its stress can be about 2% low. The runs had no spin, and at the highest stress a start from parallel moments found no lower state. r²SCAN's path was tested near its highest stress, and further back if it was unstable there. The test took the phonons by finite displacements (Phonopy), at the 4 wavevectors of a supercell of 24 atoms with 27 k-points, and long waves in every direction from the elastic constants under that stress. It misses instabilities at other wavevectors, and any that has healed by that strain. Wavevectors are in the conventional cell's reciprocal vectors. A long wave's stiffness isn't given where a phonon at Γ is imaginary. Gaps are those on the k-mesh. There is no spin–orbit coupling, zero-point motion or temperature.", "known_errors": "On the cases calculated so far, the main method missed its check against published measurements, most of them taken from abstracts or at second hand: the limit in tension should be at least the strength of the best whiskers, nanowires and sheets, and was 2.4 times that at the median of 31 axes. But it was over 10% below in 5, mostly fcc metals along [1 1 0], whose measurements are themselves doubtful. Over all, the order was right in 84% of the pairs whose measurements differ by over 30%. In a sample of cases, a finer k-mesh with less smearing moved most peaks by under 1%, but several metals' by up to 7%. Where a curve pauses, the mesh can also decide whether that pause counts as the first peak, and so change the value severalfold. Single points in a second code, our DFT code, on the same structures gave most peak stresses within 2%, and all over 1 GPa within 6%.", "peak_stress_GPa": {"r2SCAN": null, "PBEsol": null, "RPBE": null}, "agreement": "Fewer than two methods gave a value.", "strain_at_the_peak_percent": {"r2SCAN": null, "PBEsol": null, "RPBE": null}, "how_the_path_ends": {"r2SCAN": "The stress hadn't clearly fallen at a strain of 70.0%, where the path was ended. Its highest was 42.0 GPa.", "PBEsol": "The stress hadn't clearly fallen at a strain of 70.0%, where the path was ended. Its highest was 40.4 GPa.", "RPBE": "The stress hadn't clearly fallen at a strain of 70.0%, where the path was ended. Its highest was 32.4 GPa."}, "earlier_instability": "In r²SCAN the path becomes unstable at about 47.7% strain and 24.9 GPa, which is 59% of its highest stress, by a long elastic wave that runs along about (1, 0, 0) in x, y and z and moves the atoms along (0, 0, 1). Beyond that the crystal would leave this path. It may fail there, or turn into a less symmetric form that carries more, which wasn't followed.", "unstrained_crystal": {"space_group": "Pn-3m (224)", "conventional_cell_to_which_the_indices_refer": {"r2SCAN": {"a_ang": 4.247}, "PBEsol": {"a_ang": 4.222}, "RPBE": {"a_ang": 4.351}}, "modulus_under_this_load_from_the_elastic_constants_r2SCAN_GPa": 24.7, "the_same_from_a_parabola_through_the_path's_first_three_points_r2SCAN_GPa": 22.8, "structure_r2SCAN": {"cell_ang": [[0.0, 0.0, 4.247], [4.247, 0.0, 0.0], [0.0, 4.247, 0.0]], "atoms_ang": ["Cu 1.062 1.062 1.062", "Cu 3.185 1.062 3.185", "Cu 1.062 3.185 3.185", "Cu 3.185 3.185 1.062", "O 0.000 0.000 0.000", "O 2.124 2.124 2.124"]}}, "path_r2SCAN": {"columns": ["strain_percent", "stress_GPa", "energy_meV_per_atom", "volume_change_percent", "strain_along_x_percent", "strain_along_y_percent", "the_Cu–O_bond_that_stretches_most_ang", "gap_eV"], "rows": ["0.0 | 0.0 | 0.0 | 0.0 | 0.0 | 0.0 | 1.839 | 0.79", "1.0 | 0.25 | 0.1 | 0.1 | -0.5 | -0.5 | 1.84 | 0.77", "2.5 | 0.72 | 0.6 | 0.1 | -1.2 | -1.2 | 1.84 | 0.75", "5.0 | 1.26 | 2.5 | 0.1 | -2.4 | -2.4 | 1.842 | 0.71", "7.5 | 2.03 | 5.6 | 0.0 | -3.5 | -3.5 | 1.844 | 0.66", "10.0 | 2.77 | 10.1 | 0.0 | -4.7 | -4.7 | 1.847 | 0.61", "12.5 | 3.48 | 15.7 | -0.2 | -5.8 | -5.8 | 1.851 | 0.56", "15.0 | 4.3 | 22.5 | -0.5 | -7.0 | -7.0 | 1.855 | 0.5", "17.5 | 5.11 | 30.6 | -0.8 | -8.1 | -8.1 | 1.86 | 0.44", "18.1 | 5.31 | 32.6 | -0.9 | -8.4 | -8.4 | 1.861 | 0.43", "18.8 | 5.54 | 34.9 | -1.0 | -8.7 | -8.7 | 1.863 | 0.41", "20.0 | 6.01 | 39.6 | -1.2 | -9.2 | -9.2 | 1.866 | 0.38", "22.5 | 6.96 | 50.2 | -1.5 | -10.3 | -10.3 | 1.872 | 0.32", "25.0 | 8.06 | 62.2 | -1.8 | -11.4 | -11.4 | 1.88 | 0.26", "27.5 | 9.47 | 75.7 | -2.1 | -12.4 | -12.4 | 1.888 | 0.19", "30.0 | 10.9 | 91.1 | -2.3 | -13.3 | -13.3 | 1.897 | 0.13", "32.5 | 12.4 | 108.5 | -2.5 | -14.2 | -14.2 | 1.907 | 0.06", "35.0 | 14.0 | 127.5 | -2.7 | -15.1 | -15.1 | 1.918 | 0.0", "37.5 | 16.0 | 148.7 | -2.7 | -15.9 | -15.9 | 1.93 | 0.0", "40.0 | 18.3 | 172.6 | -2.5 | -16.6 | -16.6 | 1.944 | 0.0", "42.5 | 20.2 | 199.0 | -2.4 | -17.2 | -17.2 | 1.958 | 0.0", "45.0 | 22.5 | 228.0 | -1.9 | -17.8 | -17.8 | 1.974 | 0.0", "47.5 | 24.8 | 259.4 | -1.6 | -18.3 | -18.3 | 1.989 | 0.0", "50.0 | 27.0 | 293.5 | -1.0 | -18.7 | -18.7 | 2.006 | 0.0", "52.5 | 29.3 | 330.2 | -0.3 | -19.2 | -19.2 | 2.024 | 0.0", "55.0 | 31.5 | 369.6 | 0.3 | -19.6 | -19.6 | 2.041 | 0.0", "57.5 | 33.5 | 411.4 | 1.2 | -19.9 | -19.9 | 2.06 | 0.0", "58.1 | 34.0 | 421.9 | 1.4 | -19.9 | -19.9 | 2.065 | 0.0", "58.8 | 34.5 | 432.7 | 1.6 | -20.0 | -20.0 | 2.07 | 0.0", "60.0 | 35.6 | 455.0 | 2.0 | -20.2 | -20.2 | 2.079 | 0.0", "62.5 | 37.4 | 501.2 | 2.9 | -20.4 | -20.4 | 2.099 | 0.0", "65.0 | 39.1 | 549.4 | 4.0 | -20.6 | -20.6 | 2.119 | 0.0", "67.5 | 40.6 | 599.3 | 5.0 | -20.8 | -20.8 | 2.139 | 0.0", "70.0 | 42.0 | 650.5 | 6.3 | -20.9 | -20.9 | 2.161 | 0.0"]}, "tests_of_stability_r2SCAN": {"columns": ["strain_percent", "lowest_phonon", "stiffness_of_the_softest_long_wave_GPa"], "rows": ["45.0 | 0.85 THz at q = (0, 0.5, 0.5) | 1.2", "47.5 | 0.57 THz at q = (0, 0.5, 0.5) | 0.3", "50.0 | 0.26i THz at q = (0, 0.5, 0.5) | -3.4", "52.5 | 0.69i THz at q = (0, 0.5, 0.5) | -8.4", "57.5 | 1.30i THz at q = (0.5, 0, 0.5) | –", "58.8 | 1.59i THz at q = (0.5, 0, 0.5) | –", "67.5 | 5.96i THz at q = (0, 0.5, 0.5) | –"]}, "path_PBEsol_strain_percent_and_stress_GPa": "0.0 0.03; 1.0 0.28; 2.5 0.69; 5.0 1.33; 7.5 2.06; 10.0 2.75; 12.5 3.54; 15.0 4.33; 17.5 5.11; 20.0 5.97; 22.5 6.89; 25.0 7.94; 27.5 9.25; 30.0 10.6; 32.5 12.1; 35.0 13.8; 37.5 15.5; 40.0 17.5; 42.5 19.4; 45.0 21.5; 47.5 23.7; 50.0 25.9; 52.5 28.0; 55.0 30.2; 57.5 32.2; 60.0 34.2; 62.5 36.0; 65.0 37.6; 67.5 39.1; 70.0 40.4", "path_RPBE_strain_percent_and_stress_GPa": "0.0 -0.01; 1.0 0.26; 2.5 0.69; 5.0 1.48; 7.5 2.26; 10.0 3.09; 12.5 3.86; 15.0 4.68; 17.5 5.53; 20.0 6.4; 22.5 7.38; 25.0 8.33; 27.5 9.35; 30.0 10.4; 32.5 11.7; 35.0 13.0; 37.5 14.4; 40.0 15.7; 42.5 17.2; 45.0 18.8; 47.5 20.5; 50.0 22.0; 52.5 23.6; 55.0 25.2; 57.5 26.7; 60.0 28.1; 62.5 29.4; 65.0 30.6; 67.5 31.6; 70.0 32.4", "at_the_highest_stress_r2SCAN": {"space_group": "P4_2/nnm (134)", "stresses_xx_yy_zz_yz_xz_xy_GPa_tension_positive": [0.12, 0.12, 42.0, 0.0, 0.0, 0.0], "bonds_in_the_cell_with_their_lengths_unstrained_and_here_ang": ["8 Cu–O: 1.84 to 2.16"], "structure": {"cell_ang": [[0.0, 0.0, 7.22], [3.359, 0.0, 0.0], [0.0, 3.359, 0.0]], "atoms_ang": ["Cu 0.840 0.840 1.805", "Cu 2.519 0.840 5.415", "Cu 0.840 2.519 5.415", "Cu 2.519 2.519 1.805", "O 0.000 0.000 0.000", "O 1.679 1.679 3.610"]}}, "run_times": ["r²SCAN relaxation of the crystal, in VASP (6 atoms): 124 s on 16 vCPUs (AMD EPYC).", "r²SCAN relaxations along the path, in VASP (6 atoms): 862 s on 16 vCPUs (Intel Xeon).", "r²SCAN single point at the peak, and a trial of moments, in VASP (6 atoms): 140 s on 16 vCPUs (Intel Xeon).", "HSE06 single point at the peak, in VASP (6 atoms): 344 s on 32 vCPUs (AMD EPYC).", "r²SCAN single point at the peak, in VASP (6 atoms): 29 s on 16 vCPUs (Intel Xeon).", "r²SCAN phonons and stiffness of the unstrained crystal, in VASP (24 atoms): 298 s on 32 vCPUs (Intel Xeon).", "r²SCAN phonons and stiffness of the strained crystal, in VASP, 7 runs (24 atoms): 546 to 787 s each on 32 vCPUs (AMD EPYC).", "PBEsol relaxation of the crystal, in VASP (6 atoms): 32 s on 16 vCPUs (Intel Xeon).", "PBEsol relaxations along the path, in VASP (6 atoms): 453 s on 16 vCPUs (AMD EPYC).", "RPBE relaxation of the crystal, in VASP (6 atoms): 29 s on 16 vCPUs (Intel Xeon).", "RPBE relaxations along the path, in VASP (6 atoms): 316 s on 16 vCPUs (Intel Xeon)."]}